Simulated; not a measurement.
{"material": "amorphous Si₇₁Al₂₂Ti₇ oxynitride with 14% N", "family": "silicate, aluminate and oxynitride glasses", "design": {"Al": 22, "Mg": 0, "Sr": 0, "La": 0, "Y": 0, "Sc": 0, "Ta": 0, "Ti": 7, "nitrogen": 14}, "nominal_atomic_percent": {"Si": 25.67, "Al": 7.95, "Ti": 2.53, "O": 54.91, "N": 8.94}, "method": "One small cell of this glass, which a learned potential quenched from the melt. r²SCAN in the DFT code relaxed the atoms without spin, in a cell whose volume the potential had set, and HSE06 was run on the result. A gap lies between a cell's highest filled and lowest empty levels at Γ, so tail and defect states count. The formation energy is from the elements' crystals and O₂ and N₂ molecules, with no correction. The quench is many orders of magnitude faster than any real melt's, and the glass has no hydrogen or pores, so a deposited film may be denser or lighter. This composition may crystallise, unmix or lose nitrogen when it is really melted.", "check_against_measurements": "None of these values has been checked against measurements.", "atoms_in_the_cell": {"Al": 6, "N": 8, "O": 45, "Si": 22, "Ti": 2}, "shows_crystalline_order": false, "formation_energy_ev_per_atom": -2.6, "r2scan_gap_ev": 1.991, "hse06_gap_ev": 3.233, "relaxation": {"converged": true, "steps": 5, "energy_change_ev": -0.111, "largest_force_left_ev_per_angstrom": 0.043}, "structure_from_the_learned_potential": {"cubic_cell_side_angstrom": 10.465, "positions_angstrom": {"Al": [[2.384, 10.054, 8.036], [10.186, 8.184, 6.635], [4.137, 0.626, 10.282], [1.815, 6.139, 4.033], [2.454, 7.396, 6.984], [7.247, 1.307, 6.805]], "N": [[2.38, 5.675, 7.702], [5.238, 2.06, 9.746], [6.769, 7.654, 1.828], [3.35, 2.989, 7.532], [9.785, 0.599, 9.617], [2.089, 0.102, 10.027], [4.924, 9.377, 0.017], [8.028, 2.906, 9.929]], "O": [[5.056, 9.749, 2.663], [9.224, 2.156, 2.902], [0.823, 3.695, 6.806], [3.024, 4.8, 3.992], [3.418, 5.457, 0.389], [9.462, 7.008, 1.784], [1.29, 8.756, 7.313], [2.189, 7.903, 0.218], [3.982, 0.481, 8.323], [3.379, 1.069, 4.002], [2.429, 9.728, 2.194], [7.724, 0.302, 3.836], [6.171, 8.569, 8.08], [0.539, 2.081, 0.968], [7.148, 8.128, 4.429], [8.871, 8.551, 7.727], [8.003, 5.725, 3.365], [8.084, 5.936, 10.411], [4.193, 7.446, 1.86], [4.843, 4.772, 8.608], [5.309, 6.903, 9.812], [0.004, 6.442, 6.803], [4.598, 4.996, 6.096], [9.869, 4.382, 1.748], [10.3, 4.913, 8.933], [8.467, 8.577, 10.33], [1.166, 2.544, 9.072], [7.423, 0.353, 8.551], [0.155, 9.441, 1.069], [9.527, 9.003, 5.162], [5.879, 4.388, 0.5], [1.822, 6.454, 2.321], [7.344, 10.072, 6.205], [3.767, 1.432, 1.594], [0.111, 5.656, 4.012], [1.395, 2.983, 3.155], [8.685, 2.075, 7.371], [3.589, 8.395, 8.11], [6.767, 2.14, 1.75], [5.529, 6.07, 3.905], [1.61, 0.937, 7.13], [2.423, 7.196, 5.259], [8.283, 0.149, 1.344], [4.929, 3.409, 3.826], [5.746, 2.04, 6.922]], "Si": [[8.581, 1.594, 8.927], [1.713, 2.491, 7.512], [7.936, 1.23, 2.478], [9.547, 5.744, 2.818], [4.872, 5.355, 10.103], [8.04, 9.444, 4.765], [8.141, 7.313, 0.842], [3.687, 0.162, 2.678], [6.408, 2.832, 0.254], [4.925, 8.336, 9.107], [0.735, 5.196, 7.529], [2.888, 6.784, 1.212], [0.836, 1.314, 10.034], [5.303, 8.576, 1.503], [7.518, 9.331, 7.766], [4.592, 4.886, 4.483], [1.731, 9.36, 0.769], [0.069, 2.875, 2.271], [6.837, 6.886, 3.399], [4.642, 1.993, 8.111], [3.716, 4.653, 7.439], [9.28, 9.905, 0.319]], "Ti": [[3.291, 2.731, 3.244], [9.131, 4.503, 10.214]]}}, "structure_relaxed_by_dft": {"cubic_cell_side_angstrom": 10.465, "positions_angstrom": {"Al": [[2.369, 10.06, 8.013], [10.187, 8.181, 6.634], [4.137, 0.631, 10.252], [1.809, 6.127, 4.033], [2.479, 7.399, 6.965], [7.251, 1.322, 6.814]], "N": [[2.373, 5.69, 7.697], [5.25, 2.054, 9.736], [6.754, 7.65, 1.838], [3.335, 2.994, 7.533], [9.795, 0.572, 9.596], [2.101, 0.102, 10.024], [4.923, 9.382, 0.019], [8.047, 2.904, 9.92]], "O": [[5.057, 9.778, 2.658], [9.221, 2.17, 2.907], [0.816, 3.7, 6.829], [3.015, 4.766, 4.008], [3.446, 5.445, 0.415], [9.443, 7.014, 1.798], [1.305, 8.74, 7.299], [2.219, 7.885, 0.213], [3.966, 0.498, 8.315], [3.373, 1.096, 3.992], [2.462, 9.721, 2.175], [7.72, 0.301, 3.833], [6.19, 8.565, 8.092], [0.501, 2.072, 0.956], [7.132, 8.122, 4.424], [8.883, 8.578, 7.735], [7.994, 5.72, 3.377], [8.077, 5.935, 10.419], [4.177, 7.468, 1.888], [4.834, 4.763, 8.617], [5.308, 6.903, 9.827], [10.439, 6.428, 6.798], [4.588, 5.008, 6.108], [9.851, 4.394, 1.741], [10.304, 4.921, 8.951], [8.455, 8.573, 10.349], [1.162, 2.544, 9.079], [7.421, 0.366, 8.545], [0.184, 9.409, 1.055], [9.503, 8.974, 5.159], [5.893, 4.384, 0.503], [1.821, 6.439, 2.319], [7.342, 10.081, 6.216], [3.767, 1.454, 1.599], [0.097, 5.667, 4.016], [1.405, 3.001, 3.109], [8.706, 2.079, 7.369], [3.61, 8.391, 8.114], [6.781, 2.122, 1.734], [5.507, 6.064, 3.911], [1.584, 0.94, 7.128], [2.416, 7.192, 5.246], [8.332, 0.144, 1.362], [4.916, 3.397, 3.845], [5.752, 2.054, 6.921]], "Si": [[8.595, 1.581, 8.912], [1.699, 2.489, 7.514], [7.956, 1.228, 2.477], [9.538, 5.751, 2.828], [4.883, 5.352, 10.105], [8.023, 9.435, 4.772], [8.129, 7.313, 0.858], [3.688, 0.185, 2.672], [6.42, 2.831, 0.238], [4.934, 8.334, 9.112], [0.733, 5.207, 7.524], [2.889, 6.765, 1.219], [0.84, 1.307, 10.032], [5.285, 8.583, 1.509], [7.528, 9.341, 7.783], [4.575, 4.877, 4.505], [1.766, 9.343, 0.751], [0.06, 2.888, 2.261], [6.821, 6.866, 3.412], [4.641, 1.999, 8.096], [3.702, 4.66, 7.45], [9.307, 9.886, 0.321]], "Ti": [[3.289, 2.75, 3.222], [9.13, 4.512, 10.199]]}}, "run_times": ["a learned potential's quench at 7 K/ps in LAMMPS, 4 melts to a run, 4 runs (401 atoms): 4,087 to 4,168 s each on 4 vCPUs (AMD EPYC).", "a learned potential's quench of 6 small cells in LAMMPS (80 atoms): 190 s on 4 vCPUs (AMD EPYC).", "r²SCAN relaxation, 6 runs (78 to 83 atoms): 17 to 73 s each on 16 vCPUs (AMD EPYC).", "r²SCAN single point, 6 runs (78 to 83 atoms): 5 to 17 s each on 16 vCPUs (AMD EPYC, Intel Xeon).", "HSE06 single point, 6 runs (78 to 83 atoms): 13 to 59 s each on 16 vCPUs (AMD EPYC, Intel Xeon)."]}